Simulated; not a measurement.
{"formula": "YAuP2", "space_group": "P4/nmm", "property": "Bader charges", "method": {"name": "r²SCAN, with Bader's analysis of the density", "program": "our DFT code", "known_error": "In our tests on over 100 crystals, our DFT code's and VASP's mean charges of an element differed by 0.01 e in the median, and by about 0.3 e at most, in perchlorates, where our DFT code's match a calculation with all the electrons."}, "notes": ["Sites are numbered by element in the order of the structure's list, and are given only where an element's atoms differ by 0.05 e or more.", "A Bader charge is not an oxidation state: in a salt it's usually smaller, and in an alloy it also counts how the atoms share the space.", "Our own script averages the atoms' charges, and gives any maximum of the density on a bond between two like atoms of a non-metal or metalloid to those atoms.", "Electrons between the atoms, as in an electride, count as an atom's unless the density has a maximum there.", "The values leave out spin–orbit coupling."], "values": {"mean_charges_e": {"Y": 1.82, "Au": -0.19, "P": -0.81}, "charges_of_unlike_sites_e": {"P1": -0.69, "P2": -0.93}, "mean_basin_volumes_Å3": {"Y": 14.4, "Au": 18.3, "P": 21.4}}, "structure": {"origin_choice": 2, "cell": {"a": 3.859, "c": 10.119}, "sites": [["Y", "2c", 0.25, 0.25, 0.2772], ["Au", "2a", 0.75, 0.25, 0], ["P", "2b", 0.75, 0.25, 0.5], ["P", "2c", 0.25, 0.25, 0.8134]], "relaxed_in": "r²SCAN", "starting_structure": "a guess, made by putting other elements into another crystal's structure, and relaxing or resizing it with learned potentials"}, "ground_state": {"method": "r²SCAN", "program": "our DFT code", "energy_above_hull_meV_per_atom": 242, "magnetic_order": "none"}, "run_times": {"this_property": ["Our DFT code, r²SCAN single point with Bader charges (8 atoms, 588 k-points): 21 s on 4 vCPUs (Intel Xeon)."]}}